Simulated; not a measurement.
{"material": "Pnma CaSnO₃(010) on I4₁/a SrWO₄(001)", "family": "junctions of semiconductors and insulators", "design": {"substrate": "SrWO4", "film": "CaSnO3", "fit": 1}, "method": "One abrupt interface between two stoichiometric slabs in vacuum, at 0 K, with the film strained to the substrate. Indices are on the axes of each space group's standard setting. Each crystal was relaxed beforehand in r²SCAN+rVV10 in VASP. The learned potential PET-MAD ranked its faces and endings, and with D3 chose the arrangement, and but for magnetic metals and some other magnets set the film's thinning and inner displacements and each slab's far face, which DFT holds as they are. r²SCAN+rVV10 in our DFT code (PAW, 480 eV, dipole correction) relaxed up to 6 Å on each side of the interface, and the same atoms of each slab alone, for up to three pairs of endings. The values are those of the pair with the highest work of separation less the cost of its two cuts, which is the potential's less what the bare slabs gain in DFT. Band edges are those of the unstrained bulk crystals in HSE06, plus any spin–orbit shift from r²SCAN in VASP, lined up by the atoms' potentials in each slab's middle, and followed to the interface along any field there.", "check_against_measurements": {"summary": "The valence offsets were compared with published measurements on 103 pairs, whatever face was measured, and the conduction offsets on 40, many of them derived from measured gaps. They were 0.91 and 0.93 eV off (root mean square). Half of the valence offsets were within 0.38 eV, but 19 missed by over 1 eV, and the worst by 3.9 eV. Sorted afterwards, those with a face that is said to be made neutral by a partly filled plane, or with a warning of a field, did no better than predicting no change, and those with a gap of over 6 eV were about 1.2 eV off. The work and the dipole are unchecked. About a fifth of the library was added after this comparison: most of its magnets, ordered alloys and semimetals, every crystal of over 24 atoms, and those with Pr, Nd or a noble gas.", "properties": {"valence offset": {"bar": "missed, with a mean error in a change of 0.92 eV, against a bar of 0.35 and 1.76 for predicting no change", "least_change_taken_as_resolved": "0.95 eV"}, "conduction offset": {"bar": "missed, with a mean error in a change of 0.70 eV, against a bar of 0.35 and 1.42 for predicting no change", "least_change_taken_as_resolved": "0.95 eV"}}}, "known_limit": "Our DFT code often warns that a k-mesh, which is shifted off Γ, lacks the crystal's symmetry. For 107 bulk crystals with that warning, the HSE06 gaps were within 0.1 eV of VASP's. Its effect on the slabs is untested.", "warnings": ["Nothing tests how far the two crystals would react in time, or whether this interface could be grown. Other faces, endings or oxygen contents can give very different values."], "caution": "Some of these results are doubtful; see the notes after them.", "substrate": {"formula": "SrWO4", "space_group": "I4_1/a", "lattice_lengths_A": [5.406, 5.406, 11.843], "face": "(001)", "cells_in_the_ending": 1, "outer_planes_before_relaxing": "O₂, SrW at 1.0 Å, O₂ at 2.0 Å, O₂ at 3.0 Å", "on_the_relaxed_bare_face": "each element's outermost atom lies at a depth of 0.0 Å for O, 0.9 Å for Sr and 1.0 Å for W", "hse06_gap_eV": 5.95, "r2scan_rvv10_gap_without_spin_orbit_coupling_eV": 4.91, "spin_orbit_coupling_included": true, "bare_ionisation_energy_eV": 8.27, "bare_electron_affinity_eV": 2.32}, "film": {"formula": "CaSnO3", "space_group": "Pnma", "lattice_lengths_A": [5.683, 7.885, 5.51], "face": "(010)", "cells_in_the_ending": 1, "outer_planes_before_relaxing": "O₂, Sn₂ at 0.4 Å, O₂ at 0.9 Å, Ca₂O₂ at 2.4 Å", "on_the_relaxed_bare_face": "each element's outermost atom lies at a depth of 0.0 Å for O, 0.5 Å for Sn and 2.4 Å for Ca", "note": "The lattice lengths are the unstrained crystal's, and the bare levels the strained film's.", "hse06_gap_eV": 4.21, "r2scan_rvv10_gap_without_spin_orbit_coupling_eV": 3.25, "spin_orbit_coupling_included": true, "bare_ionisation_energy_eV": 7.45, "bare_electron_affinity_eV": 3.24}, "fit": "1 cell of CaSnO₃(010) on 1 of SrWO₄(001), with [100] along [100], in 29.2 Å² and 92 atoms; the film is strained by −1.9% and −4.9% in the plane and +2.9% along its normal", "values": {"valence_offset_eV": 1.29, "conduction_offset_eV": -0.45, "work_of_separation_J_per_m2": 1.53, "shortest_distance_across_A": 2.21, "interface_dipole_eV": 0.46, "alignment": "straddling (type I), with the lower conduction edge in CaSnO₃ and the higher valence edge in CaSnO₃"}, "standard_errors": {}, "definitions": {"valence_offset_eV": "The film's valence edge less the substrate's.", "conduction_offset_eV": "The film's conduction edge less the substrate's.", "work_of_separation_J_per_m2": "The energy to part the interface into two relaxed slabs, with the film still strained.", "shortest_distance_across_A": "The shortest distance between an atom of the substrate and one of the film.", "interface_dipole_eV": "How far joining raises the film's levels against the substrate's, from where a common vacuum level puts them."}, "search": ["the learned potential PET-MAD, with D3's dispersion, relaxed 32 placings of 2 pairs of endings, and has a work of separation of 1.49 J/m² for this one", "SrWO₄ ends, before relaxing and in one cell of its face, in O₂, SrW at 1.0 Å, O₂ at 2.0 Å, O₂ at 3.0 Å", "CaSnO₃ ends, before relaxing and in one cell of its face, in O₂, Sn₂ at 0.4 Å, O₂ at 0.9 Å, Ca₂O₂ at 2.4 Å"], "other_endings": ["in the same DFT with CaSnO₃ ending in Ca₂O₂, O₂ at 1.5 Å, Sn₂ at 2.0 Å, O₂ at 2.4 Å, which ranks 0.34 J/m² behind: valence offset +0.35 eV, conduction offset −1.39 eV, dipole −2.25 eV and work of separation 1.19 J/m², with a bare ionisation energy of 5.67 eV for CaSnO₃ and Ca–O nearest across (its joined cell's furthest atom, of O, moved 0.95 Å)"], "bonding": "shortest distance across 2.21 Å (Sn–O, the film's atom first); contacts within 1.17 times their covalent radii and 0.7 Å of both atoms' shortest: Sn–O 6.8 per nm² at 2.21–2.24 Å, O–Sr 6.8 per nm² at 2.48–2.79 Å", "structure": {"cell_A": [[5.406, 0.0, 0.0], [0.0, 5.406, 0.0], [0.0, 0.0, 53.76]], "symbols": "O O Sr W O O O O Sr W O O O O Sr W O O O O Sr W O O O O Sr W O O O O Sr W O O O O Sr W O O Ca Ca O O O O Sn Sn O O Ca Ca O O O O Sn Sn O O Ca Ca O O O O Sn Sn O O Ca Ca O O O O Sn Sn O O Ca Ca O O O O Sn Sn O O", "substrate_atoms": 42, "positions_from_the_learned_potential_A": [[0.85, 4.23, 6.95], [4.55, 1.18, 6.95], [2.7, 2.7, 7.9], [5.4, 0.0, 7.95], [4.11, 4.53, 8.87], [1.29, 0.87, 8.87], [1.27, 3.52, 9.86], [4.13, 1.89, 9.86], [2.7, 0.0, 10.83], [5.4, 2.7, 10.82], [4.63, 3.96, 11.82], [0.78, 1.45, 11.82], [3.48, 1.43, 12.82], [1.93, 3.98, 12.82], [0.0, 0.0, 13.81], [2.7, 2.7, 13.81], [1.43, 1.93, 14.79], [3.98, 3.48, 14.79], [3.98, 0.78, 15.78], [1.43, 4.63, 15.78], [0.0, 2.7, 16.77], [2.7, 0.0, 16.77], [1.93, 1.27, 17.76], [3.48, 4.13, 17.76], [0.78, 4.13, 18.74], [4.63, 1.27, 18.74], [2.7, 2.7, 19.73], [0.0, 0.0, 19.73], [4.13, 4.63, 20.72], [1.27, 0.78, 20.72], [1.25, 3.48, 21.72], [4.14, 1.93, 21.76], [2.71, 0.0, 22.67], [0.0, 2.7, 22.73], [4.57, 3.91, 23.74], [0.76, 1.41, 23.72], [3.38, 1.31, 24.8], [1.83, 3.93, 24.48], [5.41, 5.3, 25.79], [2.52, 2.68, 25.54], [1.11, 2.16, 26.51], [3.65, 3.58, 26.58], [3.63, 1.53, 46.67], [0.92, 4.48, 46.68], [0.5, 1.28, 46.81], [3.2, 4.74, 46.81], [5.1, 3.4, 45.14], [2.39, 2.62, 45.14], [3.37, 4.34, 44.78], [0.66, 1.67, 44.78], [1.66, 5.35, 44.4], [4.37, 0.66, 44.4], [3.1, 1.6, 42.76], [0.39, 4.41, 42.76], [0.82, 2.17, 42.76], [3.53, 3.85, 42.76], [4.41, 0.61, 41.18], [1.71, 5.4, 41.17], [0.66, 1.65, 40.74], [3.36, 4.36, 40.74], [2.32, 2.69, 40.3], [5.02, 3.32, 40.3], [3.63, 1.73, 38.71], [0.93, 4.3, 38.71], [0.49, 1.13, 38.71], [3.2, 4.89, 38.71], [5.02, 3.32, 37.11], [2.31, 2.7, 37.12], [3.36, 4.36, 36.68], [0.66, 1.66, 36.68], [1.71, 5.4, 36.24], [4.41, 0.61, 36.24], [3.1, 1.59, 34.65], [0.39, 4.42, 34.65], [0.83, 2.18, 34.65], [3.53, 3.83, 34.65], [4.43, 0.61, 33.08], [1.73, 5.41, 33.09], [0.67, 1.64, 32.63], [3.37, 4.36, 32.62], [2.31, 2.7, 32.19], [5.02, 3.31, 32.19], [3.65, 1.77, 30.6], [0.93, 4.23, 30.57], [0.49, 1.06, 30.61], [3.2, 4.93, 30.6], [4.94, 3.2, 29.09], [2.25, 2.76, 29.12], [3.39, 4.4, 28.61], [0.71, 1.59, 28.63], [1.65, 5.28, 28.05], [4.44, 0.61, 27.97]], "relaxed_positions_A": [[0.85, 4.23, 6.95], [4.55, 1.18, 6.95], [2.7, 2.7, 7.9], [5.4, 0.0, 7.95], [4.11, 4.53, 8.87], [1.29, 0.87, 8.87], [1.27, 3.52, 9.86], [4.13, 1.89, 9.86], [2.7, 0.0, 10.83], [5.4, 2.7, 10.82], [4.63, 3.96, 11.82], [0.78, 1.45, 11.82], [3.48, 1.43, 12.82], [1.93, 3.98, 12.82], [0.0, 0.0, 13.81], [2.7, 2.7, 13.81], [1.43, 1.93, 14.79], [3.98, 3.48, 14.79], [3.98, 0.78, 15.78], [1.43, 4.63, 15.78], [0.0, 2.7, 16.77], [2.7, 0.0, 16.77], [1.93, 1.27, 17.76], [3.48, 4.13, 17.76], [0.78, 4.13, 18.74], [4.63, 1.27, 18.74], [2.7, 2.7, 19.73], [0.0, 0.0, 19.73], [4.13, 4.63, 20.72], [1.27, 0.78, 20.72], [1.24, 3.48, 21.69], [4.15, 1.93, 21.73], [2.71, -0.0, 22.67], [0.01, 2.7, 22.72], [4.55, 3.9, 23.73], [0.76, 1.39, 23.7], [3.39, 1.3, 24.78], [1.81, 3.89, 24.42], [5.41, 5.3, 25.78], [2.52, 2.68, 25.51], [1.12, 2.16, 26.49], [3.63, 3.6, 26.55], [3.63, 1.53, 46.66], [0.93, 4.48, 46.67], [0.5, 1.28, 46.8], [3.21, 4.74, 46.8], [5.1, 3.4, 45.12], [2.39, 2.62, 45.13], [3.37, 4.34, 44.77], [0.67, 1.68, 44.77], [1.66, 5.36, 44.39], [4.37, 0.66, 44.39], [3.1, 1.61, 42.75], [0.4, 4.41, 42.75], [0.83, 2.17, 42.74], [3.53, 3.85, 42.74], [4.42, 0.62, 41.16], [1.71, 5.4, 41.16], [0.66, 1.66, 40.73], [3.37, 4.36, 40.72], [2.32, 2.7, 40.29], [5.02, 3.32, 40.29], [3.63, 1.73, 38.7], [0.93, 4.3, 38.7], [0.49, 1.13, 38.69], [3.2, 4.89, 38.7], [5.02, 3.32, 37.1], [2.32, 2.7, 37.11], [3.36, 4.36, 36.67], [0.66, 1.66, 36.67], [1.71, 5.4, 36.23], [4.41, 0.62, 36.23], [3.1, 1.59, 34.64], [0.39, 4.42, 34.64], [0.83, 2.18, 34.64], [3.53, 3.83, 34.64], [4.42, 0.61, 33.06], [1.72, 5.41, 33.07], [0.67, 1.65, 32.62], [3.37, 4.37, 32.62], [2.3, 2.71, 32.17], [5.01, 3.3, 32.17], [3.65, 1.77, 30.6], [0.93, 4.23, 30.56], [0.49, 1.06, 30.6], [3.2, 4.94, 30.59], [4.94, 3.2, 29.07], [2.25, 2.76, 29.11], [3.38, 4.4, 28.6], [0.71, 1.59, 28.62], [1.66, 5.29, 28.03], [4.44, 0.61, 27.95]], "largest_force_eV_per_A": 0.074}, "notes_on_the_results": {"warnings": ["The slab of CaSnO₃ carries a field, by which its levels are put 0.13 eV higher at the interface than in its middle. The values are less sure for that.", "In the slab of CaSnO₃, the elements' potentials have shifted from the bulk's by amounts that differ by 0.29 eV, and their mean places its edges."]}, "run_times": ["structure search with the learned potential PET-MAD and D3 (92 atoms): 203 s on 16 vCPUs (Intel Xeon).", "r²SCAN+rVV10 potentials and edges of a bulk crystal in our DFT code, 2 runs (12 to 20 atoms): 6 s each on 16 vCPUs (AMD EPYC).", "HSE06 band edges of a bulk crystal in our DFT code (12 atoms): 15 s on 16 vCPUs (Intel Xeon).", "HSE06 band edges of a bulk crystal in our DFT code (20 atoms): 8 s on 60 vCPUs (AMD EPYC).", "r²SCAN+rVV10 relaxation of a slab in our DFT code, 5 runs (42 to 92 atoms): 38 to 363 s each on 16 vCPUs (AMD EPYC, Intel Xeon).", "r²SCAN+rVV10 single point of a slab in our DFT code, 5 runs (42 to 92 atoms): 20 to 83 s each on 16 vCPUs (AMD EPYC, Intel Xeon)."]}